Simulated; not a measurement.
{"material": "Cmce Ba₂PdF₆(100) on P-4m2 CdZnTe₂(001) [zincblende (100)]", "family": "junctions of semiconductors and insulators", "design": {"substrate": "CdZnTe2", "film": "Ba2PdF6", "fit": 1}, "method": "One abrupt interface between two stoichiometric slabs in vacuum, at 0 K, with the film strained to the substrate. Indices are on the axes of each space group's standard setting. Each crystal was relaxed beforehand in r²SCAN+rVV10 in VASP. The learned potential PET-MAD ranked its faces and endings, and with D3 chose the arrangement, and but for magnetic metals and some other magnets set the film's thinning and inner displacements and each slab's far face, which DFT holds as they are. r²SCAN+rVV10 in our DFT code (PAW, 480 eV, dipole correction) relaxed up to 6 Å on each side of the interface, and the same atoms of each slab alone, for up to three pairs of endings. The values are those of the pair with the highest work of separation less the cost of its two cuts, which is the potential's less what the bare slabs gain in DFT. Band edges are those of the unstrained bulk crystals in HSE06, plus any spin–orbit shift from r²SCAN in VASP, lined up by the atoms' potentials in each slab's middle, and followed to the interface along any field there.", "check_against_measurements": {"summary": "The valence offsets were compared with published measurements on 103 pairs, whatever face was measured, and the conduction offsets on 40, many of them derived from measured gaps. They were 0.91 and 0.93 eV off (root mean square). Half of the valence offsets were within 0.38 eV, but 19 missed by over 1 eV, and the worst by 3.9 eV. Sorted afterwards, those with a face that is said to be made neutral by a partly filled plane, or with a warning of a field, did no better than predicting no change, and those with a gap of over 6 eV were about 1.2 eV off. The work and the dipole are unchecked. About a fifth of the library was added after this comparison: most of its magnets, ordered alloys and semimetals, every crystal of over 24 atoms, and those with Pr, Nd or a noble gas.", "properties": {"valence offset": {"bar": "missed, with a mean error in a change of 0.92 eV, against a bar of 0.35 and 1.76 for predicting no change", "least_change_taken_as_resolved": "0.95 eV"}, "conduction offset": {"bar": "missed, with a mean error in a change of 0.70 eV, against a bar of 0.35 and 1.42 for predicting no change", "least_change_taken_as_resolved": "0.95 eV"}}}, "warnings": ["Under this face, CdZnTe₂'s ordered cell has planes with unlike shares of Cd and Zn, where a random alloy's are alike. So its bare levels and the values belong to this ordering and ending, and needn't be the alloy's.", "CdZnTe₂ is a small ordered cell, which stands for a crystal whose mixed atoms are usually disordered. Its gap and band edges may differ from a random one's by a few tenths of an eV.", "Nothing tests how far the two crystals would react in time, or whether this interface could be grown. Other faces, endings or oxygen contents can give very different values."], "caution": "Some of these results are doubtful; see the notes after them.", "substrate": {"formula": "CdZnTe2", "space_group": "P-4m2", "lattice_lengths_A": [4.431, 4.431, 6.381], "face": "(001)", "cells_in_the_ending": 2, "outer_planes_before_relaxing": "Zn, Te₂ at 1.5 Å", "on_the_relaxed_bare_face": "each element's outermost atom lies at a depth of 0.0 Å for Te, 0.0 Å for Zn and 1.8 Å for Cd", "hse06_gap_eV": 1.53, "r2scan_rvv10_gap_without_spin_orbit_coupling_eV": 1.36, "spin_orbit_coupling_included": true, "bare_ionisation_energy_eV": 5.2, "bare_electron_affinity_eV": 3.67}, "film": {"formula": "Ba2PdF6", "space_group": "Cmce", "lattice_lengths_A": [17.05, 6.141, 6.14], "face": "(100)", "cells_in_the_ending": 1, "outer_planes_before_relaxing": "F₂, Ba₂ at 1.5 Å, F₄ at 2.9 Å (the cut goes through a plane of F₄, and leaves it partly filled, with F₂)", "on_the_relaxed_bare_face": "each element's outermost atom lies at a depth of 0.0 Å for F, 1.1 Å for Ba and 3.7 Å for Pd", "note": "The lattice lengths are the unstrained crystal's, and the bare levels the strained film's.", "hse06_gap_eV": 4.02, "r2scan_rvv10_gap_without_spin_orbit_coupling_eV": 2.19, "spin_orbit_coupling_included": true, "bare_ionisation_energy_eV": 7.57, "bare_electron_affinity_eV": 3.54}, "fit": "1 cell of Ba₂PdF₆(100) on 2 of CdZnTe₂(001), with [010] along [110], in 39.3 Å² and 86 atoms; the film is strained by +2.1% and +2.0% in the plane and −2.1% along its normal", "values": {"valence_offset_eV": -3.07, "conduction_offset_eV": -0.57, "work_of_separation_J_per_m2": 0.94, "shortest_distance_across_A": 2.01, "interface_dipole_eV": -0.7, "alignment": "staggered (type II), with the lower conduction edge in Ba₂PdF₆ and the higher valence edge in CdZnTe₂"}, "standard_errors": {}, "definitions": {"valence_offset_eV": "The film's valence edge less the substrate's.", "conduction_offset_eV": "The film's conduction edge less the substrate's.", "work_of_separation_J_per_m2": "The energy to part the interface into two relaxed slabs, with the film still strained.", "shortest_distance_across_A": "The shortest distance between an atom of the substrate and one of the film.", "interface_dipole_eV": "How far joining raises the film's levels against the substrate's, from where a common vacuum level puts them."}, "search": ["the learned potential PET-MAD, with D3's dispersion, relaxed 32 placings, and has a work of separation of 0.99 J/m² for this one", "CdZnTe₂(001) is made neutral by a partly filled outer plane, and ends, before relaxing and in 2 cells of its face, in Zn, Te₂ at 1.5 Å", "Ba₂PdF₆ ends, before relaxing and in one cell of its face, in F₂, Ba₂ at 1.5 Å, F₄ at 2.9 Å (the cut goes through a plane of F₄, and leaves it partly filled, with F₂)", "CdZnTe₂'s indices are on its ordered cell's axes, and its (001) is the (100) face of its parent zincblende"], "other_endings": [], "bonding": "shortest distance across 2.01 Å (F–Zn, the film's atom first); contacts within 1.17 times their covalent radii and 0.7 Å of both atoms' shortest: F–Zn 5.1 per nm² at 2.01 Å, Ba–Te 10.2 per nm² at 3.74 Å", "structure": {"cell_A": [[4.431, 4.431, 0.0], [-4.431, 4.431, 0.0], [0.0, 0.0, 64.0]], "symbols": "Zn Te Te Cd Cd Te Te Zn Zn Te Te Cd Cd Te Te Zn Zn Te Te Cd Cd Te Te Zn Zn Te Te Cd Cd Te Te Zn F F Ba Ba F F F F Pd Pd F F F F Ba Ba F F F F Ba Ba F F F F Pd Pd F F F F Ba Ba F F F F Ba Ba F F F F Pd Pd F F F F Ba Ba F F", "substrate_atoms": 32, "positions_from_the_learned_potential_A": [[2.22, 2.22, 7.54], [2.22, 4.67, 7.55], [-2.21, 4.21, 7.54], [-4.42, 4.43, 9.33], [0.01, 4.43, 9.33], [-0.01, 6.64, 11.07], [0.01, 2.21, 11.07], [2.22, 2.22, 12.52], [2.22, 6.65, 12.52], [2.22, 4.43, 13.98], [-2.22, 4.43, 13.98], [0.0, 0.0, 15.71], [0.0, 4.43, 15.71], [0.0, 6.65, 17.44], [0.0, 2.22, 17.44], [2.22, 2.22, 18.9], [2.22, 6.65, 18.9], [2.22, 4.43, 20.36], [-2.22, 4.43, 20.36], [0.0, 0.0, 22.09], [0.0, 4.43, 22.09], [0.0, 6.65, 23.82], [0.0, 2.22, 23.82], [2.22, 2.22, 25.28], [2.22, 6.65, 25.28], [2.21, 4.44, 26.71], [-2.21, 4.42, 26.71], [0.0, 8.86, 28.47], [0.0, 4.43, 28.48], [-0.25, 6.64, 30.16], [0.25, 2.21, 30.16], [2.21, 6.64, 30.85], [2.2, 4.53, 56.45], [-2.23, 4.37, 56.46], [4.42, 4.42, 55.27], [-0.01, 4.43, 55.27], [2.2, 3.62, 53.91], [-0.79, 2.21, 53.97], [-2.23, 5.22, 53.89], [0.78, 6.64, 53.97], [-2.22, 6.63, 52.53], [2.21, 6.64, 52.57], [-2.22, 5.23, 51.16], [0.81, 6.64, 51.16], [2.21, 3.61, 51.17], [-0.81, 2.2, 51.16], [-0.0, 8.85, 49.88], [-0.0, 4.42, 49.88], [0.03, 2.24, 48.38], [-2.25, 4.39, 48.38], [-0.04, 6.61, 48.38], [2.24, 4.45, 48.38], [-2.22, 6.64, 46.89], [2.21, 6.64, 46.89], [-0.01, 1.39, 45.61], [1.4, 4.42, 45.61], [-0.01, 7.44, 45.6], [-1.41, 4.43, 45.6], [-0.0, 8.85, 44.21], [-0.01, 4.42, 44.21], [-0.0, 7.45, 42.82], [-1.41, 4.43, 42.81], [-0.0, 1.4, 42.82], [1.4, 4.42, 42.82], [-2.22, 6.64, 41.53], [2.21, 6.64, 41.53], [2.24, 4.45, 40.04], [-0.04, 6.6, 40.04], [-2.25, 4.39, 40.04], [0.03, 2.24, 40.04], [-0.01, 8.85, 38.55], [-0.0, 4.42, 38.55], [2.21, 3.63, 37.23], [-0.81, 2.21, 37.18], [-2.22, 5.24, 37.24], [0.81, 6.64, 37.19], [2.21, 2.21, 35.86], [2.22, 6.64, 35.81], [-2.22, 5.26, 34.44], [0.76, 6.64, 34.43], [2.21, 3.59, 34.43], [-0.77, 2.21, 34.43], [-0.01, 8.85, 33.26], [-0.01, 4.43, 33.26], [-2.22, 3.76, 32.09], [2.21, 5.1, 32.09]], "relaxed_positions_A": [[2.22, 2.22, 7.54], [2.22, 4.67, 7.55], [-2.21, 4.21, 7.54], [-4.42, 4.43, 9.33], [0.01, 4.43, 9.33], [-0.01, 6.64, 11.07], [0.01, 2.21, 11.07], [2.22, 2.22, 12.52], [2.22, 6.65, 12.52], [2.22, 4.43, 13.98], [-2.22, 4.43, 13.98], [0.0, 0.0, 15.71], [0.0, 4.43, 15.71], [0.0, 6.65, 17.44], [0.0, 2.22, 17.44], [2.22, 2.22, 18.9], [2.22, 6.65, 18.9], [2.22, 4.43, 20.36], [-2.22, 4.43, 20.36], [0.0, 0.0, 22.09], [0.0, 4.43, 22.09], [0.0, 6.65, 23.82], [0.0, 2.22, 23.82], [2.22, 2.22, 25.28], [2.22, 6.65, 25.28], [2.21, 4.44, 26.74], [-2.22, 4.42, 26.74], [-0.0, 8.86, 28.46], [-0.0, 4.43, 28.46], [-0.26, 6.64, 30.19], [0.26, 2.21, 30.19], [2.21, 6.64, 30.83], [2.2, 4.53, 56.42], [-2.23, 4.38, 56.42], [4.42, 4.43, 55.24], [-0.01, 4.43, 55.24], [2.2, 3.62, 53.87], [-0.79, 2.21, 53.94], [-2.23, 5.22, 53.86], [0.78, 6.64, 53.94], [-2.22, 6.64, 52.5], [2.21, 6.64, 52.54], [-2.21, 5.24, 51.13], [0.81, 6.65, 51.13], [2.22, 3.62, 51.13], [-0.81, 2.21, 51.13], [-0.0, 8.86, 49.84], [-0.0, 4.42, 49.84], [0.03, 2.24, 48.35], [-2.25, 4.39, 48.35], [-0.03, 6.61, 48.35], [2.24, 4.45, 48.35], [-2.22, 6.64, 46.86], [2.21, 6.64, 46.86], [-0.0, 1.39, 45.57], [1.4, 4.42, 45.58], [-0.0, 7.45, 45.57], [-1.41, 4.43, 45.57], [0.0, 8.85, 44.18], [-0.0, 4.43, 44.18], [0.0, 7.45, 42.78], [-1.4, 4.43, 42.78], [-0.0, 1.4, 42.79], [1.4, 4.42, 42.79], [-2.22, 6.64, 41.5], [2.21, 6.64, 41.5], [2.24, 4.45, 40.01], [-0.03, 6.61, 40.01], [-2.25, 4.39, 40.01], [0.03, 2.24, 40.01], [-0.0, 8.86, 38.51], [-0.0, 4.43, 38.51], [2.21, 3.62, 37.24], [-0.82, 2.21, 37.2], [-2.22, 5.25, 37.26], [0.82, 6.64, 37.2], [2.21, 2.21, 35.86], [2.21, 6.64, 35.8], [-2.22, 5.26, 34.46], [0.76, 6.64, 34.44], [2.21, 3.58, 34.45], [-0.76, 2.21, 34.44], [-0.0, 8.86, 33.19], [-0.0, 4.43, 33.2], [-2.22, 3.75, 32.13], [2.21, 5.11, 32.13]], "largest_force_eV_per_A": 0.036}, "notes_on_the_results": {"known_limit": "Our DFT code often warns that a k-mesh, which is shifted off Γ, lacks the crystal's symmetry. For 107 bulk crystals with that warning, the HSE06 gaps were within 0.1 eV of VASP's. Its effect on the slabs is untested. ", "warnings": ["CdZnTe₂'s bare levels, and so the dipole, are those of its partly filled plane, and may be far from a real surface's. So may the line-up, where the crystals hardly bond.", "The slab of Ba₂PdF₆ carries a field, by which its levels are put 0.22 eV lower at the interface than in its middle. The values are less sure for that.", "Ba₂PdF₆'s bare levels, and so the dipole, are those of its partly filled plane, and may be far from a real surface's. So may the line-up, where the crystals hardly bond.", "Alone, the slab of CdZnTe₂ has rearranged, moving an atom of Zn by 1.4 Å, much as in the joined cell. Its bare levels are that slab's, and the work is measured against it."]}, "run_times": ["structure search with the learned potential PET-MAD and D3 (86 atoms): 203 s on 16 vCPUs (Intel Xeon).", "r²SCAN+rVV10 potentials and edges of a bulk crystal in our DFT code, 2 runs (4 to 18 atoms): 5 to 8 s each on 16 vCPUs (AMD EPYC).", "HSE06 band edges of a bulk crystal in our DFT code, 2 runs (4 to 18 atoms): 8 to 13 s each on 16 vCPUs (AMD EPYC).", "r²SCAN+rVV10 relaxation of a slab in our DFT code, 3 runs (32 to 86 atoms): 71 to 1,027 s each on 16 vCPUs (Intel Xeon).", "r²SCAN+rVV10 single point of a slab in our DFT code, 3 runs (32 to 86 atoms): 87 to 197 s each on 16 vCPUs (Intel Xeon)."]}